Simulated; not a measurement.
{"formula": "Ba2Sb4SiS10", "space_group": "P4_2/mbc", "property": "orbital make-up of the electronic states", "method": {"name": "r²SCAN+rVV10, with Löwdin's projections of the states", "program": "our DFT code", "known_error": "In our tests on 61 crystals, our DFT code and VASP agreed within 0.05 eV on a centre and 1 point on a share nine times in ten, but another choice of orbitals often changes a share by 10 to 60% of itself, and typically moves a centre by 0.1 eV, or by 0.3 for an early metal's d and 0.7 for a metal's p."}, "notes": ["Our DFT code projects the states on free atoms' orbitals, made orthogonal by Löwdin's method, and our own script averages over energy, so counts and shares are approximate.", "A shell's centre is the mean energy of the middle 80% of its filled states, over all its element's atoms, and its marks are the means around their 10% and 90% points. Its count includes its share of the bonds, so a formally empty shell has one too.", "Energies are from the valence-band top, and states are counted down to −17 eV. A shell may have gaps between its marks, so its centre is a mean and needn't be a level. Weight in a distant band can pull a mark far out, and the centre too.", "The shares of the highest filled and the lowest empty state are means over any states that are degenerate with them. Those within 0.3 eV can differ, since a flatter band nearby can outweigh that state.", "The rest of the states lies in shells that aren't named, such as most elements' outer s, or in no orbital, as between the atoms. Most metals' empty p shells aren't projected on, so their neighbours' counts and shares take in part of that weight.", "The empty d shell of Ba is projected on for the shares, and not for the counts.", "The d shell of Ba is wide enough to take in part of the neighbours' states, so its weight in the filled states can be too high.", "These states are calculated without spin–orbit coupling, which would split Ba 5p and Sb 5p.", "The remaining notes are on the crystal's structure and ground state.", "The gap in r²SCAN+rVV10 is typically 20 to 30% too narrow, by our tests."], "structure": {"cell": {"a": 11.35, "c": 13.509}, "sites": [["Ba", "8g", 0.2325, 0.7325, 0.25], ["Sb", "8h", 0.0349, 0.8426, 0], ["Sb", "8h", 0.1347, 0.4166, 0], ["Si", "4b", 0, 0, 0.25], ["S", "8h", 0.2294, 0.7445, 0], ["S", "16i", 0.0193, 0.1477, 0.3454], ["S", "16i", 0.0226, 0.3219, 0.1331]], "relaxed_in": "r²SCAN+rVV10", "starting_structure": "a guess, made by putting other elements into another crystal's structure, and relaxing or resizing it with learned potentials"}, "values": {"filled_shells": {"Ba 5p": {"electrons_per_atom": 6.0, "centre_eV": -12.27, "lower_mark_eV": -13.0, "upper_mark_eV": -11.8}, "Sb 5s": {"electrons_per_atom": 1.8, "centre_eV": -8.19, "lower_mark_eV": -13.7, "upper_mark_eV": -1.5}, "Sb 5p": {"electrons_per_atom": 2.4, "centre_eV": null, "lower_mark_eV": null, "upper_mark_eV": -1.4}, "Si 3p": {"electrons_per_atom": 2.2, "centre_eV": null, "lower_mark_eV": null, "upper_mark_eV": -2.9}, "S 3p": {"electrons_per_atom": 4.8, "centre_eV": -2.39, "lower_mark_eV": -5.6, "upper_mark_eV": -0.8}}, "shares_within_0.3_eV_of_the_valence_band_top_percent": {"S 3p": 76, "Sb 5s": 12, "Sb 5p": 8, "Ba 5d": 1, "the rest": 3}, "shares_within_0.3_eV_of_the_conduction_band_bottom_percent": {"Sb 5p": 49, "S 3p": 31, "Ba 5d": 6, "Sb 5s": 1, "the rest": 13}, "shares_of_the_highest_filled_state_percent": {"S 3p": 74, "Sb 5s": 14, "Sb 5p": 9, "Ba 5d": 1, "the rest": 3}, "shares_of_the_lowest_empty_state_percent": {"Sb 5p": 47, "S 3p": 29, "Ba 5d": 8, "Sb 5s": 2, "the rest": 13}}, "ground_state": {"method": "r²SCAN+rVV10", "program": "our DFT code", "energy_above_hull_meV_per_atom": 0, "magnetic_order": "none"}, "notes_on_the_results": {"notes": ["Part of Sb 5p lies far down, among the s bands, which pull its lower mark down to −12.4 eV, and can pull its centre too, which comes out at −4.37 eV, so neither is given as a value.", "Part of Si 3p lies far down, among the s bands, which pull its lower mark down to −12.9 eV, and can pull its centre too, which comes out at −7.10 eV, so neither is given as a value.", "The highest energy at which Ba 5p holds most of the states is −11.60 eV, and the next band begins 2.15 eV above that."]}, "run_times": {"this_property": ["Our DFT code, r²SCAN+rVV10 single point with density of states, 2 runs (68 atoms, 3×3×3 k-mesh, 100-point k-mesh for the density of states): 2.6 to 4.2 min each on 16 vCPUs.", "Of these, the runs added for the analysis of the shells (methods run: r²SCAN+rVV10) used 66 vCPU-minutes.", "Of these, the runs added for the analysis of the band edges (methods run: r²SCAN+rVV10) used 42 vCPU-minutes.", "A calculation may also rest on runs that weren't added for it."]}}